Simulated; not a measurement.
{"material": "amorphous Si₄₅Y₃₉Al₈Sc₈ oxide", "family": "silicate, aluminate and oxynitride glasses", "design": {"Al": 8, "Mg": 0, "Sr": 0, "La": 0, "Y": 39, "Sc": 8, "Ta": 0, "Ti": 0, "nitrogen": 0}, "nominal_atomic_percent": {"Si": 16.51, "Y": 14.31, "Al": 2.94, "Sc": 2.94, "O": 63.3}, "method": "One small cell of this glass, which a learned potential quenched from the melt. r²SCAN in the DFT code relaxed the atoms without spin, in a cell whose volume the potential had set, and HSE06 was run on the result. A gap lies between a cell's highest filled and lowest empty levels at Γ, so tail and defect states count. The formation energy is from the elements' crystals and O₂ and N₂ molecules, with no correction. The quench is many orders of magnitude faster than any real melt's, and the glass has no hydrogen or pores, so a deposited film may be denser or lighter. This composition may crystallise or unmix when it is really melted.", "check_against_measurements": "None of these values has been checked against measurements.", "atoms_in_the_cell": {"Al": 3, "O": 50, "Sc": 2, "Si": 13, "Y": 11}, "shows_crystalline_order": false, "formation_energy_ev_per_atom": -3.328, "r2scan_gap_ev": 4.53, "hse06_gap_ev": 5.614, "relaxation": {"converged": true, "steps": 7, "energy_change_ev": -0.122, "largest_force_left_ev_per_angstrom": 0.062}, "structure_from_the_learned_potential": {"cubic_cell_side_angstrom": 10.177, "positions_angstrom": {"Al": [[1.64, 3.843, 1.83], [7.372, 4.905, 2.929], [9.863, 3.276, 3.971]], "O": [[4.336, 1.573, 7.195], [9.448, 1.81, 3.196], [3.799, 8.606, 7.079], [0.181, 8.589, 8.541], [4.579, 4.737, 0.546], [3.519, 6.744, 5.125], [6.562, 3.199, 6.252], [3.253, 9.215, 4.526], [6.676, 1.967, 4.035], [0.232, 3.556, 0.751], [1.46, 8.047, 6.318], [1.289, 10.143, 2.484], [5.722, 10.091, 5.273], [0.64, 5.59, 5.796], [9.707, 0.553, 0.497], [9.842, 2.935, 5.728], [1.267, 0.909, 5.12], [4.174, 2.848, 4.629], [4.289, 9.954, 2.139], [4.324, 6.899, 2.109], [4.583, 9.621, 9.465], [1.995, 0.196, 10.087], [8.296, 3.506, 8.18], [5.888, 1.206, 0.748], [6.198, 8.629, 1.154], [7.512, 3.68, 1.632], [8.933, 7.243, 6.377], [0.831, 8.225, 0.734], [0.292, 1.233, 7.662], [3.501, 6.757, 9.689], [7.536, 6.467, 2.105], [6.825, 5.957, 7.061], [8.704, 4.587, 4.047], [0.068, 7.796, 4.161], [8.377, 0.293, 5.641], [6.022, 4.547, 3.994], [6.801, 6.288, 9.846], [7.613, 9.946, 3.235], [6.673, 7.507, 4.898], [9.879, 6.115, 9.504], [2.229, 5.425, 1.54], [3.952, 4.399, 7.048], [7.011, 1.129, 8.002], [2.044, 2.907, 6.645], [8.459, 8.206, 0.182], [5.821, 3.399, 8.884], [2.818, 2.518, 1.574], [6.939, 8.614, 7.411], [3.045, 2.866, 9.05], [1.338, 3.728, 3.575]], "Sc": [[5.324, 10.03, 7.35], [4.483, 2.785, 0.353]], "Si": [[0.86, 9.863, 0.973], [6.861, 2.73, 7.835], [7.222, 7.386, 6.378], [0.79, 1.906, 6.276], [5.178, 9.886, 0.778], [9.9, 7.673, 9.798], [3.492, 2.891, 7.48], [5.767, 3.159, 4.757], [3.003, 8.164, 5.706], [7.185, 7.372, 0.805], [0.257, 7.152, 5.599], [3.62, 6.002, 1.008], [7.085, 0.45, 4.631]], "Y": [[1.049, 2.089, 9.584], [7.918, 1.507, 1.77], [2.723, 4.72, 5.129], [3.004, 1.021, 3.499], [2.59, 8.59, 8.931], [9.884, 9.901, 3.991], [8.743, 9.913, 7.781], [8.508, 4.623, 10.114], [5.112, 8.2, 3.541], [8.639, 4.768, 6.281], [5.151, 5.563, 8.587]]}}, "structure_relaxed_by_dft": {"cubic_cell_side_angstrom": 10.177, "positions_angstrom": {"Al": [[1.618, 3.851, 1.811], [7.357, 4.924, 2.944], [9.859, 3.268, 3.943]], "O": [[4.311, 1.562, 7.199], [9.425, 1.815, 3.169], [3.881, 8.566, 7.083], [0.128, 8.586, 8.579], [4.559, 4.745, 0.496], [3.547, 6.745, 5.126], [6.564, 3.194, 6.255], [3.28, 9.219, 4.556], [6.702, 1.958, 4.039], [0.21, 3.552, 0.733], [1.534, 8.001, 6.425], [1.281, 0.012, 2.458], [5.752, 10.096, 5.327], [0.693, 5.577, 5.808], [9.702, 0.577, 0.506], [9.832, 2.927, 5.702], [1.23, 0.874, 5.114], [4.187, 2.813, 4.597], [4.244, 9.927, 2.139], [4.362, 6.821, 2.14], [4.551, 9.617, 9.46], [1.976, 0.152, 10.058], [8.321, 3.509, 8.16], [5.832, 1.206, 0.755], [6.146, 8.628, 1.162], [7.5, 3.698, 1.648], [8.976, 7.191, 6.401], [0.771, 8.227, 0.791], [0.301, 1.253, 7.658], [3.487, 6.784, 9.708], [7.504, 6.482, 2.109], [6.852, 5.953, 7.04], [8.718, 4.601, 4.035], [0.159, 7.817, 4.238], [8.412, 0.288, 5.636], [6.021, 4.541, 4.012], [6.786, 6.298, 9.842], [7.594, 9.934, 3.249], [6.718, 7.535, 4.91], [9.865, 6.132, 9.575], [2.22, 5.427, 1.54], [3.965, 4.385, 7.002], [7.005, 1.152, 8.037], [2.045, 2.903, 6.588], [8.415, 8.23, 0.211], [5.852, 3.44, 8.872], [2.806, 2.534, 1.499], [6.98, 8.62, 7.422], [3.033, 2.896, 9.008], [1.355, 3.679, 3.558]], "Sc": [[5.34, 10.041, 7.367], [4.468, 2.805, 0.313]], "Si": [[0.848, 9.863, 0.959], [6.878, 2.752, 7.827], [7.261, 7.391, 6.385], [0.781, 1.904, 6.254], [5.131, 9.889, 0.777], [9.856, 7.686, 9.847], [3.478, 2.893, 7.44], [5.778, 3.137, 4.75], [3.04, 8.154, 5.728], [7.142, 7.38, 0.81], [0.31, 7.147, 5.654], [3.615, 5.998, 1.008], [7.098, 0.443, 4.65]], "Y": [[1.076, 2.088, 9.604], [7.88, 1.522, 1.782], [2.751, 4.726, 5.075], [2.981, 1.022, 3.489], [2.557, 8.557, 8.871], [9.856, 9.879, 3.943], [8.743, 9.948, 7.798], [8.469, 4.637, 10.116], [5.12, 8.188, 3.544], [8.677, 4.783, 6.263], [5.151, 5.591, 8.549]]}}, "run_times": ["a learned potential's quench at 7 K/ps in LAMMPS, 4 melts to a run, 4 runs (398 to 403 atoms): 3,454 to 4,079 s each on 4 vCPUs (AMD EPYC).", "a learned potential's quench of 6 small cells in LAMMPS (79 atoms): 342 s on 4 vCPUs (AMD EPYC).", "r²SCAN relaxation, 6 runs (79 atoms): 21 to 64 s each on 16 vCPUs (Intel Xeon).", "r²SCAN single point, 6 runs (79 atoms): 7 to 13 s each on 16 vCPUs (Intel Xeon).", "HSE06 single point, 6 runs (79 atoms): 15 to 31 s each on 16 vCPUs (Intel Xeon)."]}